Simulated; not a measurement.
{"material": "Pbcm CaNb₂O₄(100) on P-4m2 AlGaAs₂(100) [zincblende (110)]", "family": "junctions of semiconductors and insulators", "design": {"substrate": "AlGaAs2", "film": "CaNb2O4", "fit": 1}, "method": "One abrupt interface between two stoichiometric slabs in vacuum, at 0 K, with the film strained to the substrate. Indices are on the axes of each space group's standard setting. Each crystal was relaxed beforehand in r²SCAN+rVV10 in VASP. The learned potential PET-MAD ranked its faces and endings, and with D3 chose the arrangement, and but for magnetic metals and some other magnets set the film's thinning and inner displacements and each slab's far face, which DFT holds as they are. r²SCAN+rVV10 in our DFT code (PAW, 480 eV, dipole correction) relaxed up to 6 Å on each side of the interface, and the same atoms of each slab alone, for up to three pairs of endings. The values are those of the pair with the highest work of separation less the cost of its two cuts, which is the potential's less what the bare slabs gain in DFT. That pair's bare film is then compared, by its shape, with a table, made once beforehand, of the substrates that this library's calculations relaxed for the same cut of its face. Here the most like of them lies clearly above the lowest in a cell that tiles this one, of those with no more paired anions. So the film is also started from that lowest slab, strained to fit, and relaxed and run in the same way as the search's. It ends 0.23 J/m² lower, so the work of separation, the film's bare levels and the dipole are that film's. The field that carries the film's band edges to the interface in the joined cell is still fitted with the search's own film. Band edges are those of the unstrained bulk crystals in HSE06, plus any spin–orbit shift, lined up by the atoms' potentials in each slab's middle, and followed to the interface along any field there. The spin–orbit shifts of AlGaAs₂ and CaNb₂O₄ are from r²SCAN in VASP.", "check_against_measurements": {"summary": "The valence offsets were compared with published measurements on 103 pairs, whatever face was measured, and the conduction offsets on 40, many of them derived from measured gaps. They were 0.91 and 0.93 eV off (root mean square). Half of the valence offsets were within 0.38 eV, but 19 missed by over 1 eV, and the worst by 3.9 eV. Sorted afterwards, those with a face that is said to be made neutral by a partly filled plane, or with a warning of a field, did no better than predicting no change, and those with a gap of over 6 eV were about 1.2 eV off. The work and the dipole are unchecked. About a fifth of the library was added after this comparison: most of its magnets, ordered alloys and semimetals, every crystal of over 24 atoms, and those with Pr, Nd or a noble gas.", "properties": {"valence offset": {"bar": "missed, with a mean error in a change of 0.92 eV, against a bar of 0.35 and 1.76 for predicting no change", "least_change_taken_as_resolved": "0.95 eV"}, "conduction offset": {"bar": "missed, with a mean error in a change of 0.70 eV, against a bar of 0.35 and 1.42 for predicting no change", "least_change_taken_as_resolved": "0.95 eV"}}}, "warnings": ["Under this face, AlGaAs₂'s ordered cell has planes with unlike shares of Ga and Al, where a random alloy's are alike. So its bare levels and the values belong to this ordering and ending, and needn't be the alloy's.", "AlGaAs₂ is a small ordered cell, which stands for a crystal whose mixed atoms are usually disordered. Its gap and band edges may differ from a random one's by a few tenths of an eV.", "Only those faces of CaNb₂O₄ that have small cells were tried, so it may have one of lower energy.", "Nothing tests how far the two crystals would react in time, or whether this interface could be grown. Other faces, endings or oxygen contents can give very different values."], "caution": "Some of these results are doubtful; see the notes after them.", "substrate": {"formula": "AlGaAs2", "space_group": "P-4m2", "lattice_lengths_A": [3.996, 3.996, 5.672], "face": "(100)", "cells_in_the_ending": 1, "outer_planes_before_relaxing": "GaAs, AlAs at 2.0 Å", "on_the_relaxed_bare_face": "each element's outermost atom lies at a depth of 0.0 Å for As, 0.7 Å for Ga and 2.1 Å for Al", "hse06_gap_eV": 1.75, "r2scan_rvv10_gap_without_spin_orbit_coupling_eV": 1.46, "spin_orbit_coupling_included": true, "bare_ionisation_energy_eV": 5.51, "bare_electron_affinity_eV": 3.76}, "film": {"formula": "CaNb2O4", "space_group": "Pbcm", "lattice_lengths_A": [5.048, 11.88, 5.831], "face": "(100)", "cells_in_the_ending": 1, "outer_planes_before_relaxing": "Nb₂, O₄ at 0.8 Å, Ca₂Nb₂ at 2.4 Å (the cut goes through a plane of O₈, and leaves it partly filled, with O₄)", "on_the_relaxed_bare_face": "each element's outermost atom lies at a depth of 0.0 Å for O, 1.3 Å for Nb and 3.6 Å for Ca", "note": "The lattice lengths are the unstrained crystal's, and the bare levels the strained film's.", "hse06_gap_eV": 2.09, "r2scan_rvv10_gap_without_spin_orbit_coupling_eV": 1.5, "spin_orbit_coupling_included": true, "bare_ionisation_energy_eV": 4.1, "bare_electron_affinity_eV": 2.0}, "fit": "1 cell of CaNb₂O₄(100) on 3 of AlGaAs₂(100), with [001] along [001], in 68.0 Å² and 212 atoms; the film is strained by +0.9% and −2.7% in the plane and +0.7% along its normal", "values": {"valence_offset_eV": 0.8, "conduction_offset_eV": 1.14, "work_of_separation_J_per_m2": 0.8, "shortest_distance_across_A": 2.62, "interface_dipole_eV": -0.61, "alignment": "staggered (type II), with the lower conduction edge in AlGaAs₂ and the higher valence edge in CaNb₂O₄"}, "standard_errors": {"valence_offset_eV": 0.02, "conduction_offset_eV": 0.02, "work_of_separation_J_per_m2": 0.03, "shortest_distance_across_A": 0.04, "interface_dipole_eV": 0.07}, "definitions": {"valence_offset_eV": "The film's valence edge less the substrate's.", "conduction_offset_eV": "The film's conduction edge less the substrate's.", "work_of_separation_J_per_m2": "The energy to part the interface into two relaxed slabs, with the film still strained.", "shortest_distance_across_A": "The shortest distance between an atom of the substrate and one of the film.", "interface_dipole_eV": "How far joining raises the film's levels against the substrate's, from where a common vacuum level puts them.", "standard_errors": "Rough allowances for tied endings or joined cells, a field in a slab, charge in r²SCAN's bands or a semimetal's gap on the k-mesh. They aren't statistical, and leave out the method's own error."}, "search": ["the learned potential PET-MAD, with D3's dispersion, relaxed 32 placings of 4 pairs of endings, and has a work of separation of 1.02 J/m² for this one, against its own bare slabs", "AlGaAs₂ ends, before relaxing and in one cell of its face, in GaAs, AlAs at 2.0 Å", "CaNb₂O₄ ends, before relaxing and in one cell of its face, in Nb₂, O₄ at 0.8 Å, Ca₂Nb₂ at 2.4 Å (the cut goes through a plane of O₈, and leaves it partly filled, with O₄)", "AlGaAs₂'s indices are on its ordered cell's axes, and its (100) is the (110) face of its parent zincblende"], "other_endings": ["with AlGaAs₂ ending in AlAs, GaAs at 2.0 Å, the search's own cells rank 0.05 J/m² behind in the same DFT, and that pair was taken no further", "with CaNb₂O₄ ending in Nb₂, O₄ at 0.8 Å, Ca₂ at 1.8 Å, Nb₂ at 2.5 Å (the cut goes through a plane of O₈, and leaves it partly filled, with O₄), the search's own cells rank 0.23 J/m² behind in the same DFT, and that pair was taken no further", "another pair of endings ties with the first, in this ranking or in the potential's alone, so its values could have come first"], "bonding": "shortest distance across 2.62 Å (Nb–Ga, the film's atom first); contacts within 1.17 times their covalent radii and 0.7 Å of both atoms' shortest: Nb–Ga 2.9 per nm² at 2.62–2.96 Å, Nb–As 2.9 per nm² at 2.77–2.84 Å", "structure": {"cell_A": [[0.0, 5.672, 0.0], [-11.988, 0.0, 0.0], [0.0, 0.0, 64.8]], "symbols": "Al As Ga As Al As Ga As Al As Ga As Al As Ga As Al As Ga As Al As Ga As Al As Ga As Al As Ga As Al As Ga As Al As Ga As Al As Ga As Al As Ga As Al As Ga As Al As Ga As Al As Ga As Al As Ga As Al As Ga As Al As Ga As Nb Nb O O O O Ca Ca Nb Nb O O O O O O O O Nb Nb Ca Ca Nb Nb O O O O O O O O Nb Nb Ca Ca Nb Nb O O O O O O O O Nb Nb Ca Ca Nb Nb O O O O O O O O Nb Nb Ca Ca Nb Nb O O O O O O O O Nb Nb Ca Ca Nb Nb O O O O O O O O Nb Nb Ca Ca Nb Nb O O O O O O O O Nb Nb Ca Ca Nb Nb O O O O O O O O Nb Nb Ca Ca Nb Nb O O O O O O O O Nb Nb Ca Ca O O O O Nb Nb", "substrate_atoms": 72, "positions_from_the_learned_potential_A": [[-6.0, 2.43, 7.48], [-8.0, 1.24, 6.82], [-7.99, 0.02, 8.97], [-6.0, 4.26, 9.06], [-6.0, 2.83, 11.06], [-7.99, 1.4, 11.04], [-7.99, 0.0, 13.05], [-5.99, 4.25, 13.05], [-5.99, 2.84, 15.05], [-7.99, 1.42, 15.05], [-7.99, 0.0, 17.04], [-5.99, 4.25, 17.04], [-5.99, 2.84, 19.04], [-7.99, 1.42, 19.04], [-7.99, 0.0, 21.04], [-5.99, 4.25, 21.04], [-5.99, 2.84, 23.04], [-7.99, 1.42, 23.04], [-8.0, 5.6, 24.95], [-5.96, 4.25, 25.03], [-6.03, 2.85, 27.03], [-8.0, 1.47, 26.83], [-8.01, 0.19, 28.8], [-6.12, 4.11, 29.1], [-2.01, 2.43, 7.48], [-4.0, 1.24, 6.82], [-4.0, 0.02, 8.97], [-2.0, 4.26, 9.06], [-2.0, 2.83, 11.06], [-4.0, 1.4, 11.04], [-4.0, 0.0, 13.05], [-2.0, 4.25, 13.05], [-2.0, 2.84, 15.05], [-4.0, 1.42, 15.05], [-4.0, 0.0, 17.04], [-2.0, 4.25, 17.04], [-2.0, 2.84, 19.04], [-4.0, 1.42, 19.04], [-4.0, 0.0, 21.04], [-2.0, 4.25, 21.04], [-2.0, 2.84, 23.04], [-4.0, 1.42, 23.04], [-3.96, 0.0, 25.03], [-1.99, 4.2, 25.11], [-2.0, 2.84, 27.2], [-4.02, 1.41, 27.08], [-3.99, 5.24, 28.66], [-2.02, 4.05, 29.39], [-10.0, 2.43, 7.48], [-0.01, 1.24, 6.82], [-0.0, 0.02, 8.97], [-9.99, 4.26, 9.06], [-9.99, 2.83, 11.06], [-0.0, 1.4, 11.04], [0.0, 0.0, 13.05], [-9.99, 4.25, 13.05], [-9.99, 2.84, 15.05], [0.0, 1.42, 15.05], [0.0, 0.0, 17.04], [-9.99, 4.25, 17.04], [-9.99, 2.84, 19.04], [0.0, 1.42, 19.04], [0.0, 0.0, 21.04], [-9.99, 4.25, 21.04], [-9.99, 2.84, 23.04], [0.0, 1.42, 23.04], [-0.03, 0.01, 25.04], [-10.03, 4.24, 25.04], [-9.97, 2.86, 27.05], [-11.98, 1.41, 27.11], [-0.01, 5.23, 28.7], [-9.85, 4.13, 29.12], [-1.89, 4.69, 57.98], [-1.89, 1.85, 57.98], [-3.18, 3.27, 57.28], [-0.59, 0.43, 57.28], [-0.54, 3.27, 57.26], [-3.23, 0.43, 57.25], [-10.77, 3.26, 55.65], [-4.98, 0.43, 55.64], [-1.91, 3.27, 55.55], [-1.85, 0.43, 55.54], [-9.23, 1.83, 54.71], [-9.23, 4.7, 54.72], [-6.52, 1.86, 54.71], [-6.52, 4.67, 54.71], [-0.54, 1.87, 54.71], [-0.54, 4.66, 54.71], [-3.22, 1.83, 54.71], [-3.22, 4.71, 54.71], [-7.83, 0.43, 53.94], [-7.92, 3.26, 53.94], [-10.9, 0.43, 53.74], [-4.86, 3.27, 53.74], [-1.88, 4.68, 53.0], [-1.88, 1.85, 53.0], [-9.15, 0.43, 52.27], [-6.61, 3.27, 52.27], [-6.57, 0.43, 52.26], [-9.18, 3.27, 52.26], [-3.2, 3.27, 52.16], [-0.57, 0.43, 52.16], [-0.6, 3.27, 52.15], [-3.16, 0.43, 52.15], [-7.88, 4.68, 51.42], [-7.87, 1.85, 51.42], [-10.84, 3.26, 50.67], [-4.92, 0.43, 50.67], [-1.92, 3.27, 50.49], [-1.84, 0.43, 50.49], [-9.22, 1.83, 49.71], [-9.22, 4.71, 49.71], [-6.53, 1.87, 49.71], [-6.53, 4.66, 49.71], [-0.53, 1.87, 49.64], [-0.53, 4.66, 49.64], [-3.23, 1.83, 49.64], [-3.23, 4.71, 49.63], [-7.83, 0.43, 48.86], [-7.92, 3.27, 48.86], [-10.91, 0.43, 48.68], [-4.84, 3.26, 48.67], [-1.88, 4.68, 47.93], [-1.88, 1.85, 47.93], [-9.15, 0.44, 47.2], [-6.6, 3.27, 47.2], [-6.56, 0.43, 47.17], [-9.19, 3.27, 47.17], [-3.2, 3.26, 47.09], [-0.57, 0.43, 47.09], [-0.6, 3.26, 47.06], [-3.16, 0.43, 47.06], [-7.88, 4.68, 46.33], [-7.87, 1.85, 46.33], [-10.84, 3.26, 45.59], [-4.92, 0.43, 45.59], [-1.92, 3.27, 45.4], [-1.84, 0.43, 45.4], [-9.22, 1.83, 44.63], [-9.22, 4.71, 44.63], [-6.53, 1.87, 44.63], [-6.53, 4.66, 44.63], [-0.53, 1.87, 44.55], [-0.53, 4.66, 44.55], [-3.23, 1.83, 44.55], [-3.23, 4.71, 44.55], [-7.83, 0.43, 43.77], [-7.92, 3.27, 43.77], [-10.91, 0.43, 43.59], [-4.84, 3.26, 43.59], [-1.88, 4.68, 42.85], [-1.88, 1.85, 42.85], [-9.15, 0.44, 42.11], [-6.6, 3.27, 42.12], [-6.56, 0.43, 42.09], [-9.19, 3.27, 42.08], [-3.2, 3.26, 42.0], [-0.57, 0.43, 42.01], [-0.6, 3.26, 41.98], [-3.16, 0.43, 41.97], [-7.88, 4.68, 41.25], [-7.87, 1.85, 41.24], [-10.84, 3.26, 40.5], [-4.92, 0.43, 40.5], [-1.92, 3.27, 40.32], [-1.84, 0.43, 40.32], [-9.22, 1.83, 39.54], [-9.22, 4.71, 39.54], [-6.53, 1.87, 39.54], [-6.53, 4.66, 39.54], [-0.53, 1.87, 39.47], [-0.53, 4.66, 39.47], [-3.23, 1.83, 39.47], [-3.23, 4.71, 39.46], [-7.83, 0.43, 38.69], [-7.92, 3.27, 38.69], [-10.91, 0.43, 38.51], [-4.84, 3.26, 38.5], [-1.88, 4.68, 37.76], [-1.88, 1.85, 37.76], [-9.15, 0.43, 37.04], [-6.59, 3.27, 37.04], [-6.55, 0.43, 37.02], [-9.19, 3.27, 37.02], [-3.18, 3.27, 36.91], [-0.58, 0.43, 36.91], [-0.62, 3.27, 36.9], [-3.15, 0.43, 36.9], [-7.87, 4.69, 36.19], [-7.87, 1.85, 36.19], [-10.85, 3.27, 35.43], [-4.9, 0.43, 35.42], [-1.93, 3.26, 35.23], [-1.83, 0.43, 35.23], [-9.22, 1.82, 34.5], [-9.22, 4.72, 34.5], [-6.53, 1.88, 34.48], [-6.53, 4.67, 34.48], [-0.53, 1.86, 34.46], [-0.53, 4.67, 34.46], [-3.23, 1.84, 34.45], [-3.23, 4.7, 34.45], [-7.84, 0.43, 33.63], [-7.92, 3.27, 33.67], [-10.96, 0.43, 33.5], [-4.77, 3.27, 33.42], [-9.19, 0.46, 31.99], [-6.63, 3.26, 32.04], [-6.66, 0.46, 31.92], [-9.16, 3.25, 32.04], [-7.93, 4.67, 31.13], [-7.92, 1.87, 31.14]], "relaxed_positions_A": [[-6.0, 2.43, 7.48], [-8.0, 1.24, 6.82], [-7.99, 0.02, 8.97], [-6.0, 4.26, 9.06], [-6.0, 2.83, 11.06], [-7.99, 1.4, 11.04], [-7.99, 0.0, 13.05], [-5.99, 4.25, 13.05], [-5.99, 2.84, 15.05], [-7.99, 1.42, 15.05], [-7.99, 0.0, 17.04], [-5.99, 4.25, 17.04], [-5.99, 2.84, 19.04], [-7.99, 1.42, 19.04], [-7.99, 0.0, 21.04], [-5.99, 4.25, 21.04], [-5.99, 2.84, 23.04], [-7.99, 1.42, 23.04], [-8.0, 5.6, 24.95], [-5.96, 4.24, 25.03], [-6.04, 2.84, 27.05], [-8.0, 1.44, 26.83], [-8.0, 0.17, 28.82], [-6.15, 4.06, 29.14], [-2.01, 2.43, 7.48], [-4.0, 1.24, 6.82], [-4.0, 0.02, 8.97], [-2.0, 4.26, 9.06], [-2.0, 2.83, 11.06], [-4.0, 1.4, 11.04], [-4.0, 0.0, 13.05], [-2.0, 4.25, 13.05], [-2.0, 2.84, 15.05], [-4.0, 1.42, 15.05], [-4.0, 0.0, 17.04], [-2.0, 4.25, 17.04], [-2.0, 2.84, 19.04], [-4.0, 1.42, 19.04], [-4.0, 0.0, 21.04], [-2.0, 4.25, 21.04], [-2.0, 2.84, 23.04], [-4.0, 1.42, 23.04], [-3.97, 0.0, 25.04], [-2.0, 4.2, 25.1], [-2.0, 2.82, 27.19], [-4.02, 1.41, 27.09], [-4.04, 5.21, 28.68], [-2.0, 4.06, 29.35], [-10.0, 2.43, 7.48], [-0.01, 1.24, 6.82], [0.0, 0.02, 8.97], [-9.99, 4.26, 9.06], [-9.99, 2.83, 11.06], [-0.0, 1.4, 11.04], [0.0, 0.0, 13.05], [-9.99, 4.25, 13.05], [-9.99, 2.84, 15.05], [0.0, 1.42, 15.05], [0.0, 0.0, 17.04], [-9.99, 4.25, 17.04], [-9.99, 2.84, 19.04], [0.0, 1.42, 19.04], [0.0, 0.0, 21.04], [-9.99, 4.25, 21.04], [-9.99, 2.84, 23.04], [0.0, 1.42, 23.04], [-0.03, 0.01, 25.04], [-10.03, 4.24, 25.04], [-9.96, 2.86, 27.07], [-11.97, 1.41, 27.09], [0.04, 5.21, 28.68], [-9.83, 4.07, 29.17], [-1.88, 4.73, 58.0], [-1.88, 1.9, 58.0], [-3.18, 3.31, 57.3], [-0.58, 0.48, 57.3], [-0.54, 3.31, 57.28], [-3.22, 0.48, 57.28], [-10.76, 3.31, 55.67], [-4.98, 0.47, 55.67], [-1.91, 3.32, 55.57], [-1.84, 0.48, 55.57], [-9.23, 1.88, 54.74], [-9.22, 4.74, 54.74], [-6.51, 1.91, 54.74], [-6.51, 4.71, 54.74], [-0.54, 1.92, 54.74], [-0.54, 4.71, 54.74], [-3.22, 1.87, 54.74], [-3.22, 4.76, 54.74], [-7.83, 0.47, 53.96], [-7.92, 3.31, 53.96], [-10.89, 0.47, 53.76], [-4.85, 3.31, 53.76], [-1.88, 4.73, 53.03], [-1.88, 1.9, 53.03], [-9.14, 0.48, 52.3], [-6.6, 3.31, 52.3], [-6.57, 0.48, 52.29], [-9.18, 3.31, 52.29], [-3.19, 3.31, 52.19], [-0.56, 0.48, 52.19], [-0.6, 3.31, 52.18], [-3.16, 0.48, 52.18], [-7.87, 4.73, 51.44], [-7.87, 1.9, 51.44], [-10.83, 3.31, 50.7], [-4.91, 0.47, 50.7], [-1.92, 3.31, 50.51], [-1.83, 0.48, 50.51], [-9.22, 1.88, 49.74], [-9.22, 4.76, 49.74], [-6.52, 1.91, 49.74], [-6.53, 4.7, 49.74], [-0.53, 1.92, 49.66], [-0.53, 4.7, 49.66], [-3.23, 1.87, 49.66], [-3.22, 4.76, 49.66], [-7.83, 0.48, 48.89], [-7.92, 3.32, 48.89], [-10.91, 0.48, 48.7], [-4.84, 3.31, 48.7], [-1.88, 4.73, 47.96], [-1.88, 1.9, 47.96], [-9.15, 0.48, 47.23], [-6.6, 3.31, 47.23], [-6.56, 0.48, 47.2], [-9.19, 3.31, 47.2], [-3.19, 3.31, 47.12], [-0.56, 0.48, 47.12], [-0.6, 3.31, 47.09], [-3.15, 0.48, 47.09], [-7.87, 4.73, 46.36], [-7.87, 1.9, 46.36], [-10.83, 3.31, 45.61], [-4.91, 0.47, 45.61], [-1.92, 3.31, 45.43], [-1.83, 0.48, 45.43], [-9.22, 1.88, 44.65], [-9.22, 4.76, 44.65], [-6.52, 1.91, 44.65], [-6.53, 4.7, 44.66], [-0.53, 1.92, 44.58], [-0.53, 4.7, 44.58], [-3.23, 1.87, 44.58], [-3.22, 4.76, 44.57], [-7.83, 0.48, 43.8], [-7.92, 3.32, 43.8], [-10.91, 0.48, 43.62], [-4.84, 3.31, 43.61], [-1.88, 4.73, 42.87], [-1.88, 1.9, 42.87], [-9.15, 0.48, 42.14], [-6.6, 3.31, 42.14], [-6.56, 0.48, 42.11], [-9.19, 3.31, 42.11], [-3.19, 3.31, 42.03], [-0.56, 0.48, 42.03], [-0.6, 3.31, 42.0], [-3.15, 0.48, 42.0], [-7.87, 4.73, 41.27], [-7.87, 1.9, 41.27], [-10.83, 3.31, 40.53], [-4.91, 0.47, 40.53], [-1.92, 3.31, 40.34], [-1.83, 0.48, 40.34], [-9.22, 1.88, 39.57], [-9.22, 4.76, 39.57], [-6.52, 1.91, 39.57], [-6.53, 4.7, 39.57], [-0.53, 1.92, 39.49], [-0.53, 4.7, 39.49], [-3.23, 1.87, 39.49], [-3.22, 4.76, 39.49], [-7.83, 0.48, 38.72], [-7.92, 3.32, 38.72], [-10.91, 0.48, 38.53], [-4.84, 3.31, 38.53], [-1.88, 4.73, 37.79], [-1.88, 1.9, 37.79], [-9.15, 0.48, 37.07], [-6.59, 3.31, 37.07], [-6.54, 0.48, 37.04], [-9.19, 3.31, 37.04], [-3.17, 3.31, 36.94], [-0.59, 0.48, 36.94], [-0.63, 3.31, 36.91], [-3.13, 0.48, 36.91], [-7.87, 4.74, 36.21], [-7.87, 1.89, 36.21], [-10.84, 3.31, 35.45], [-4.9, 0.48, 35.44], [-1.92, 3.31, 35.23], [-1.84, 0.48, 35.23], [-9.22, 1.86, 34.52], [-9.22, 4.77, 34.52], [-6.52, 1.92, 34.51], [-6.52, 4.71, 34.5], [-0.53, 1.9, 34.48], [-0.53, 4.72, 34.48], [-3.23, 1.89, 34.48], [-3.23, 4.74, 34.48], [-7.84, 0.48, 33.63], [-7.91, 3.31, 33.7], [-10.95, 0.48, 33.53], [-4.79, 3.31, 33.49], [-9.21, 0.51, 32.01], [-6.61, 3.3, 32.08], [-6.63, 0.51, 31.94], [-9.16, 3.29, 32.07], [-7.92, 4.7, 31.18], [-7.91, 1.95, 31.18]], "largest_force_eV_per_A": 0.076}, "notes_on_the_results": {"warnings": ["The slab of CaNb₂O₄ carries a field, by which its levels are put 0.31 eV higher at the interface than in its middle. The values are less sure for that.", "Alone, the slab of CaNb₂O₄ has states deep in its gap, as a face that isn't fully reconstructed does. Its bare levels, the dipole and the work may therefore be far from a real surface's, and so may the line-up where the crystals hardly bond.", "The joined cell has next to no gap in r²SCAN, so the offsets depend on how the states there are filled.", "Alone, the slab of CaNb₂O₄ has rearranged, moving an atom of O by 2.2 Å. Its bare levels are that slab's, and the work is measured against it.", "The joined cell is the search's own, and wasn't started again from the lower bare film, so it may not be the lowest. A lower one would have a higher work, and could have another line-up and dipole.", "The comparison with measurements had each search's own bare slabs and joined cell, so it doesn't test a work that is found this way."]}, "run_times": ["structure search with the learned potential PET-MAD and D3 (212 atoms): 599 s on 16 vCPUs (AMD EPYC).", "r²SCAN+rVV10 potentials and edges of a bulk crystal in our DFT code, 2 runs (4 to 28 atoms): 7 to 12 s each on 16 vCPUs (Intel Xeon).", "HSE06 band edges of a bulk crystal in our DFT code (4 atoms): 9 s on 16 vCPUs (AMD EPYC).", "HSE06 band edges of a bulk crystal in our DFT code (28 atoms): 9 s on 60 vCPUs (AMD EPYC).", "r²SCAN+rVV10 relaxation of a slab in our DFT code, 7 runs (72 to 212 atoms): 51 to 1,733 s each on 16 vCPUs (AMD EPYC).", "r²SCAN+rVV10 single point of a slab in our DFT code, 7 runs (72 to 212 atoms): 40 to 377 s each on 16 vCPUs (AMD EPYC, Intel Xeon).", "r²SCAN+rVV10 relaxation of the film that starts from the table's slab in our DFT code (140 atoms): 275 s on 16 vCPUs (Intel Xeon).", "r²SCAN+rVV10 single point of the film that starts from the table's slab in our DFT code (140 atoms): 146 s on 16 vCPUs (Intel Xeon).", "HSE06 band edges of AlGaAs₂, at listed points and over the zone, in our DFT code (4 atoms): 11 s on 16 vCPUs (AMD EPYC).", "HSE06 band edges of CaNb₂O₄, at listed points and over the zone, in our DFT code (28 atoms): 26 s on 16 vCPUs (AMD EPYC)."]}